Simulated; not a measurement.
{"material": "Pnma TiSi(110) on Pm-3m BaSnO₃(110)", "family": "metals on semiconductors and insulators", "design": {"substrate": "BaSnO3", "film": "TiSi", "fit": 1}, "method": "One abrupt interface between two stoichiometric slabs in vacuum, at 0 K, with the film strained to the substrate. Indices are on the axes of each space group's standard setting. Each crystal was relaxed beforehand in r²SCAN+rVV10 in VASP. The learned potential PET-MAD ranked its faces and endings, and with D3 chose the arrangement, and but for magnetic metals and some other magnets set the film's thinning and inner displacements and each slab's far face, which DFT holds as they are. r²SCAN+rVV10 in our DFT code (PAW, 480 eV, dipole correction) relaxed up to 6 Å on each side of the interface, and the same atoms of each slab alone, for up to three pairs of endings. The values are those of the pair with the highest work of separation less the cost of its two cuts, which is the potential's less what the bare slabs gain in DFT. Band edges are those of the unstrained bulk crystals in HSE06, plus any spin–orbit shift from r²SCAN in VASP, lined up by the atoms' potentials in each slab's middle, and followed to the interface along any field there.", "check_against_measurements": {"summary": "The barriers were compared with published measurements on 249 pairs, whatever face was measured and with a pair's two barriers related by its measured gap, and were 0.45 eV off for electrons and 0.53 for holes (root mean square), with the largest misses on wide gaps. Their differences between two substrates under one metal beat predicting none, though for electrons only narrowly without the gaps of over 5 eV, but those between two metals on one substrate didn't: they were 0.44 eV off against 0.38, though 70% of those measured at 0.2 eV or more had the right sign. The works were compared with those of 62 pairs, mostly from liquid drops on ceramics or glass and then raised by 28% (the median by which the solid metals' calculated surface energies exceed their liquids' measured surface tensions), and were 0.76 J/m² too high on average, most of all on nitrides, SiC and diamond, and their differences were worse than predicting none (1.04 against 0.54 J/m²). The dipole is unchecked. Where two metals' barriers were calculated to differ by 0.65 eV or more, the measured difference was typically a third of that, so a ranking of metals is the calculation's, and may not hold in real contacts. The 25 electron barriers that were calculated at 0.6 eV or less, with 1.5 eV or more for holes, were 0.5 eV too low on average. About a fifth of the library was added after this comparison: most of its magnets, ordered alloys and semimetals, every crystal of over 24 atoms, and those with Pr, Nd or a noble gas. Eleven electron barriers with those metals, seven of them Cr's, were then 0.77 eV off, or 0.43 without Cr on BN, which was 2.2 eV too low. Three more were stopped unfinished.", "properties": {"electron barrier": {"bar": "missed, with an error in a change of substrate of 0.63 eV, against a bar of 0.40 and 1.31 for predicting no change", "least_change_taken_as_resolved": "0.65 eV"}, "hole barrier": {"bar": "missed, with an error in a change of substrate of 0.80 eV, against a bar of 0.40 and 1.71 for predicting no change", "least_change_taken_as_resolved": "0.8 eV"}}, "failed": {"a barrier's change between two metals on one substrate": "an error of 0.44 eV, against a bar of 0.40 and 0.38 for predicting no change", "work of separation": "an error in a change of 1.04 J/m², against a bar of 0.45 and 0.54 for predicting no change"}}, "known_limit": "Against measurements of liquid metals on crystals with a gap, this method's works of separation did worse than predicting no change. They are those of ideal, clean faces, and can be many times the measured ones, above all on diamond, SiC and nitrides.", "warnings": ["Nothing tests how far the two crystals would react in time, or whether this interface could be grown. Other faces, endings or oxygen contents can give very different values."], "caution": "Some of these results are doubtful; see the notes after them.", "substrate": {"formula": "BaSnO3", "space_group": "Pm-3m", "lattice_lengths_A": [4.123, 4.123, 4.123], "face": "(110)", "cells_in_the_ending": 1, "outer_planes_before_relaxing": "O, BaSnO at 1.5 Å, O₂ at 2.9 Å (the cut goes through a plane of O₂, and leaves it partly filled, with O)", "on_the_relaxed_bare_face": "each element's outermost atom lies at a depth of 0.0 Å for O, 1.0 Å for Ba and 1.2 Å for Sn", "hse06_gap_eV": 2.58, "r2scan_rvv10_gap_without_spin_orbit_coupling_eV": 1.63, "spin_orbit_coupling_included": true, "bare_ionisation_energy_eV": 7.58, "bare_electron_affinity_eV": 5.0}, "film": {"formula": "TiSi", "space_group": "Pnma", "lattice_lengths_A": [6.5, 3.627, 4.988], "face": "(110)", "cells_in_the_ending": 1, "outer_planes_before_relaxing": "Si, Ti at 0.4 Å, Ti at 0.9 Å, Si₂ at 1.4 Å (the cut goes through a plane of Si₂, and leaves it partly filled, with Si)", "on_the_relaxed_bare_face": "each element's outermost atom lies at a depth of 0.0 Å for Si and 0.6 Å for Ti", "note": "The lattice lengths are the unstrained crystal's, and the bare levels the strained film's.", "bare_work_function_eV": 4.35}, "fit": "2 cells of TiSi(110) on 3 of BaSnO₃(110), with [1-10] along [1-11], in 72.1 Å² and 169 atoms; the film is strained by +1.2% and −4.0% in the plane and +0.7% along its normal", "values": {"electron_barrier_eV": -0.44, "hole_barrier_eV": 3.03, "work_of_separation_J_per_m2": 2.33, "shortest_distance_across_A": 1.75, "interface_dipole_eV": -0.21}, "standard_errors": {"work_of_separation_J_per_m2": 0.06, "electron_barrier_eV": 0.46, "hole_barrier_eV": 0.46, "interface_dipole_eV": 0.44, "shortest_distance_across_A": 0.01}, "definitions": {"electron_barrier_eV": "The substrate's conduction edge less the Fermi level.", "hole_barrier_eV": "The Fermi level less the substrate's valence edge.", "work_of_separation_J_per_m2": "The energy to part the interface into two relaxed slabs, with the film still strained.", "shortest_distance_across_A": "The shortest distance between an atom of the substrate and one of the film.", "interface_dipole_eV": "How far joining raises the film's levels against the substrate's, from where a common vacuum level puts them.", "standard_errors": "Rough allowances for tied endings, a field in a slab, charge in r²SCAN's bands or a semimetal's gap on the k-mesh. They aren't statistical, and leave out the method's own error."}, "search": ["the learned potential PET-MAD, with D3's dispersion, relaxed 64 placings of 2 pairs of endings, and has a work of separation of 2.69 J/m² for this one", "BaSnO₃ ends, before relaxing and in one cell of its face, in O, BaSnO at 1.5 Å, O₂ at 2.9 Å (the cut goes through a plane of O₂, and leaves it partly filled, with O)", "TiSi ends, before relaxing and in one cell of its face, in Si, Ti at 0.4 Å, Ti at 0.9 Å, Si₂ at 1.4 Å (the cut goes through a plane of Si₂, and leaves it partly filled, with Si)"], "other_endings": ["in the same DFT with TiSi ending in Ti, Si₂ at 0.6 Å, Ti at 1.1 Å, Ti at 1.6 Å, which ranks 0.04 J/m² behind: electron barrier −0.69 eV, hole barrier 3.27 eV, dipole −0.23 eV and work of separation 2.21 J/m², with a bare work function of 4.08 eV for TiSi and Si–O nearest across (its joined cell's furthest atom, of O, moved 1.77 Å; less sure, for charge in r²SCAN's own bands, a negative barrier, a rearranged joined cell and the start of a reaction or of mixing)", "another pair of endings ties with the first, in this ranking or in the potential's alone, so its values could have come first"], "bonding": "shortest distance across 1.75 Å (Si–O, the film's atom first); contacts within 1.17 times their covalent radii and 0.7 Å of both atoms' shortest: Si–O 1.4 per nm² at 1.75 Å, Ti–O 4.2 per nm² at 1.85–1.94 Å, Si–Sn 1.4 per nm² at 2.65 Å, Ti–Sn 1.4 per nm² at 3.05 Å, Si–Ba 1.4 per nm² at 3.68 Å", "structure": {"cell_A": [[4.123, 5.831, 0.0], [-8.247, 5.831, 0.0], [0.0, 0.0, 48.0]], "symbols": "O Ba Sn O O O Ba Sn O O O Ba Sn O O O Ba Sn O O O Ba Sn O O O Ba Sn O O O Ba Sn O O O Ba Sn O O O Ba Sn O O O Ba Sn O O O Ba Sn O O O Ba Sn O O O Ba Sn O O O Ba Sn O O O Ba Sn O O O Ba Sn O O O Ba Sn O O O Ba Sn O O O Ba Sn O O O Ba Sn O O O Ba Sn O O Si Ti Ti Si Si Ti Ti Si Si Ti Ti Si Si Ti Ti Si Si Ti Ti Si Si Ti Ti Si Si Ti Ti Si Si Ti Ti Si Si Ti Ti Si Si Ti Ti Si Si Ti Ti Si Si Ti Ti Si Si Ti Ti Si Si Ti Ti Si Si Ti Ti Si Si Ti Ti Si", "substrate_atoms": 105, "positions_from_the_learned_potential_A": [[-6.18, 4.47, 7.33], [-4.12, 5.68, 8.33], [-2.06, 8.81, 8.57], [-4.12, 8.45, 8.48], [-2.06, 7.14, 9.77], [-2.07, 10.06, 10.15], [-4.13, 8.72, 11.46], [-2.06, 5.83, 11.41], [-4.12, 5.85, 11.4], [-2.06, 10.2, 12.88], [-2.06, 7.29, 12.88], [-4.12, 5.83, 14.34], [-2.06, 8.75, 14.34], [-4.12, 8.75, 14.34], [-2.06, 7.29, 15.79], [-2.06, 10.2, 15.79], [-4.12, 8.75, 17.25], [-2.06, 5.83, 17.25], [-4.12, 5.83, 17.25], [-2.06, 10.2, 18.71], [-2.06, 7.29, 18.71], [-4.12, 5.83, 20.17], [-2.06, 8.75, 20.17], [-4.12, 8.75, 20.17], [-2.06, 7.29, 21.62], [-2.06, 10.2, 21.62], [-4.12, 8.74, 23.01], [-2.04, 5.84, 23.06], [-4.11, 5.82, 23.14], [-6.13, 4.38, 24.7], [-1.96, 7.29, 24.61], [-4.08, 5.97, 25.83], [-2.08, 8.73, 26.2], [-4.23, 8.73, 25.91], [-6.4, 6.43, 27.53], [2.06, 4.47, 7.33], [-4.12, 11.52, 8.33], [2.06, 2.97, 8.57], [0.0, 2.62, 8.48], [-6.18, 7.14, 9.77], [2.06, 4.23, 10.15], [-0.0, 2.89, 11.46], [-6.19, 5.83, 11.41], [-0.0, 0.02, 11.4], [2.06, 4.37, 12.88], [-6.18, 7.29, 12.88], [0.0, 0.0, 14.34], [-6.18, 8.75, 14.34], [-0.0, 2.92, 14.34], [-6.18, 7.29, 15.79], [2.06, 4.37, 15.79], [-0.0, 2.92, 17.25], [-6.18, 5.83, 17.25], [0.0, 0.0, 17.25], [2.06, 4.37, 18.71], [-6.18, 7.29, 18.71], [0.0, 0.0, 20.17], [2.06, 2.92, 20.17], [-0.0, 2.92, 20.17], [-6.18, 7.29, 21.62], [2.06, 4.37, 21.62], [0.01, 2.92, 22.99], [-6.18, 5.82, 23.06], [4.12, 5.82, 23.12], [2.01, 4.38, 24.47], [-6.19, 7.24, 24.56], [4.04, 5.73, 25.79], [2.04, 2.96, 25.9], [0.06, 2.84, 25.9], [1.94, 4.49, 27.28], [-2.06, 4.47, 7.33], [0.0, 5.68, 8.33], [-2.06, 2.97, 8.57], [0.0, 8.45, 8.48], [2.06, 7.14, 9.77], [-2.07, 4.23, 10.15], [-0.0, 8.72, 11.46], [2.06, 5.83, 11.41], [-0.0, 5.85, 11.4], [-2.06, 4.37, 12.88], [2.06, 7.29, 12.88], [-0.0, 5.83, 14.34], [-2.06, 2.92, 14.34], [0.0, 8.75, 14.34], [-2.06, 1.46, 15.79], [-2.06, 4.37, 15.79], [-0.0, 8.75, 17.25], [2.06, 5.83, 17.25], [-0.0, 5.83, 17.25], [-2.06, 4.37, 18.71], [-2.06, 1.46, 18.71], [-0.0, 5.83, 20.17], [-2.06, 2.92, 20.17], [-0.0, 8.75, 20.17], [-2.06, 1.46, 21.62], [-2.06, 4.37, 21.62], [-0.02, 8.75, 23.02], [2.03, 5.84, 23.03], [-0.01, 5.83, 23.1], [-2.03, 4.4, 24.64], [1.93, 7.25, 24.61], [-0.05, 5.8, 26.01], [-1.98, 2.88, 26.01], [-3.93, 3.35, 26.51], [-1.91, 4.78, 28.01], [1.85, 2.95, 40.67], [-0.49, 4.02, 40.09], [-4.14, 9.79, 39.58], [1.72, 5.0, 39.53], [-6.89, 6.01, 39.2], [-1.06, 1.05, 38.58], [1.51, 2.53, 38.12], [-0.9, 3.38, 37.72], [2.92, 4.46, 37.44], [0.44, 5.39, 37.07], [-7.28, 5.43, 36.59], [2.56, 6.38, 36.14], [-5.96, 7.43, 35.86], [-0.11, 2.45, 35.45], [2.52, 3.93, 34.99], [0.12, 4.78, 34.57], [3.95, 5.84, 34.29], [1.44, 6.78, 33.88], [-6.27, 6.83, 33.44], [-0.58, 1.97, 33.03], [-4.96, 8.85, 32.74], [0.88, 3.87, 32.32], [3.52, 5.35, 31.82], [1.08, 6.17, 31.31], [0.84, 1.48, 31.26], [-1.7, 2.36, 30.78], [-5.3, 8.28, 30.34], [0.47, 3.3, 29.77], [-3.89, 10.18, 29.43], [1.99, 5.13, 29.0], [0.54, 0.91, 28.93], [-1.79, 1.72, 28.33], [-2.28, 5.86, 40.67], [-4.62, 6.94, 40.09], [-0.02, 6.87, 39.58], [-2.41, 7.92, 39.53], [-2.76, 3.09, 39.2], [-5.19, 3.97, 38.58], [-2.61, 5.45, 38.12], [-5.02, 6.3, 37.72], [-1.2, 7.38, 37.44], [-3.69, 8.3, 37.07], [-3.16, 2.52, 36.59], [-1.56, 9.3, 36.14], [-1.84, 4.51, 35.86], [-4.23, 5.36, 35.45], [-1.6, 6.85, 34.99], [-4.0, 7.7, 34.57], [-0.17, 8.76, 34.29], [-2.68, 9.7, 33.88], [-2.17, 3.93, 33.39], [-4.64, 4.86, 33.02], [-0.86, 5.9, 32.62], [-3.26, 6.77, 32.26], [-0.59, 8.26, 31.76], [-3.01, 9.1, 31.4], [-3.3, 4.39, 31.07], [-5.85, 5.31, 30.91], [-1.28, 5.26, 29.8], [-3.78, 6.33, 29.63], [0.2, 7.25, 29.32], [-2.19, 8.27, 29.12], [-3.54, 3.84, 28.51], [-5.77, 5.08, 28.48]], "relaxed_positions_A": [[-6.18, 4.47, 7.33], [-4.12, 5.68, 8.33], [-2.06, 8.81, 8.57], [-4.12, 8.45, 8.48], [-2.06, 7.14, 9.77], [-2.07, 10.06, 10.15], [-4.13, 8.72, 11.46], [-2.06, 5.83, 11.41], [-4.12, 5.85, 11.4], [-2.06, 10.2, 12.88], [-2.06, 7.29, 12.88], [-4.12, 5.83, 14.34], [-2.06, 8.75, 14.34], [-4.12, 8.75, 14.34], [-2.06, 7.29, 15.79], [-2.06, 10.2, 15.79], [-4.12, 8.75, 17.25], [-2.06, 5.83, 17.25], [-4.12, 5.83, 17.25], [-2.06, 10.2, 18.71], [-2.06, 7.29, 18.71], [-4.12, 5.83, 20.17], [-2.06, 8.75, 20.17], [-4.12, 8.75, 20.17], [-2.06, 7.29, 21.62], [-2.06, 10.2, 21.62], [-4.13, 8.73, 23.08], [-2.05, 5.82, 23.08], [-4.14, 5.8, 23.1], [-6.24, 4.38, 24.66], [-2.1, 7.23, 24.58], [-4.13, 5.89, 25.84], [-2.05, 8.69, 26.15], [-4.28, 8.68, 25.92], [-6.31, 6.35, 27.56], [2.06, 4.47, 7.33], [-4.12, 11.52, 8.33], [2.06, 2.97, 8.57], [0.0, 2.62, 8.48], [-6.18, 7.14, 9.77], [2.06, 4.23, 10.15], [-0.0, 2.89, 11.46], [-6.19, 5.83, 11.41], [-0.0, 0.02, 11.4], [2.06, 4.37, 12.88], [-6.18, 7.29, 12.88], [0.0, 0.0, 14.34], [-6.18, 8.75, 14.34], [0.0, 2.92, 14.34], [-6.18, 7.29, 15.79], [2.06, 4.37, 15.79], [0.0, 2.92, 17.25], [-6.18, 5.83, 17.25], [0.0, 0.0, 17.25], [2.06, 4.37, 18.71], [-6.18, 7.29, 18.71], [0.0, 0.0, 20.17], [2.06, 2.92, 20.17], [0.0, 2.92, 20.17], [-6.18, 7.29, 21.62], [2.06, 4.37, 21.62], [-0.02, 2.91, 23.06], [-6.21, 5.81, 23.08], [4.11, 5.79, 23.05], [1.99, 4.37, 24.45], [-6.25, 7.25, 24.55], [4.04, 5.74, 25.83], [2.01, 2.99, 25.93], [0.03, 2.85, 26.0], [1.99, 4.56, 27.28], [-2.06, 4.47, 7.33], [0.0, 5.68, 8.33], [-2.06, 2.97, 8.57], [0.0, 8.45, 8.48], [2.06, 7.14, 9.77], [-2.07, 4.23, 10.15], [-0.0, 8.72, 11.46], [2.06, 5.83, 11.41], [-0.0, 5.85, 11.4], [-2.06, 4.37, 12.88], [2.06, 7.29, 12.88], [0.0, 5.83, 14.34], [-2.06, 2.92, 14.34], [0.0, 8.75, 14.34], [-2.06, 1.46, 15.79], [-2.06, 4.37, 15.79], [0.0, 8.75, 17.25], [2.06, 5.83, 17.25], [0.0, 5.83, 17.25], [-2.06, 4.37, 18.71], [-2.06, 1.46, 18.71], [0.0, 5.83, 20.17], [-2.06, 2.92, 20.17], [0.0, 8.75, 20.17], [-2.06, 1.46, 21.62], [-2.06, 4.37, 21.62], [-0.01, 8.73, 23.11], [2.03, 5.84, 23.05], [-0.01, 5.87, 23.07], [-1.97, 4.34, 24.53], [2.09, 7.22, 24.58], [-0.07, 5.83, 26.04], [-2.07, 2.92, 26.04], [-4.09, 2.9, 25.8], [-2.29, 4.63, 27.34], [1.94, 3.0, 40.82], [-0.4, 4.07, 40.24], [-4.05, 9.84, 39.73], [1.81, 5.06, 39.68], [-6.79, 6.06, 39.35], [-0.97, 1.1, 38.73], [1.6, 2.58, 38.26], [-0.8, 3.43, 37.87], [3.02, 4.51, 37.59], [0.53, 5.44, 37.22], [-7.19, 5.49, 36.74], [2.65, 6.43, 36.29], [-5.87, 7.48, 36.01], [-0.01, 2.5, 35.6], [2.62, 3.98, 35.14], [0.22, 4.84, 34.72], [4.05, 5.9, 34.44], [1.53, 6.84, 34.03], [-6.18, 6.89, 33.55], [-0.48, 2.02, 33.15], [-4.85, 8.91, 32.86], [0.99, 3.95, 32.45], [3.63, 5.42, 31.92], [1.2, 6.25, 31.45], [0.91, 1.58, 31.35], [-1.61, 2.48, 30.87], [-5.2, 8.34, 30.43], [0.53, 3.41, 29.89], [-3.8, 10.24, 29.52], [2.06, 5.16, 29.03], [0.7, 1.0, 28.99], [-1.73, 1.77, 28.4], [-2.18, 5.92, 40.82], [-4.52, 6.99, 40.24], [0.08, 6.93, 39.73], [-2.31, 7.97, 39.68], [-2.67, 3.14, 39.35], [-5.09, 4.02, 38.73], [-2.52, 5.5, 38.26], [-4.93, 6.35, 37.87], [-1.11, 7.43, 37.59], [-3.59, 8.35, 37.22], [-3.07, 2.57, 36.74], [-1.47, 9.35, 36.29], [-1.75, 4.56, 36.01], [-4.14, 5.41, 35.6], [-1.51, 6.9, 35.14], [-3.91, 7.75, 34.72], [-0.08, 8.81, 34.44], [-2.59, 9.75, 34.03], [-2.06, 4.0, 33.52], [-4.56, 4.92, 33.15], [-0.72, 6.0, 32.83], [-3.14, 6.86, 32.41], [-0.48, 8.33, 31.88], [-2.9, 9.18, 31.51], [-3.2, 4.49, 31.24], [-5.74, 5.43, 30.99], [-1.07, 5.42, 30.35], [-3.59, 6.39, 29.79], [0.27, 7.32, 29.39], [-2.08, 8.35, 29.18], [-3.31, 3.99, 28.75], [-5.72, 5.03, 28.55]], "largest_force_eV_per_A": 0.037}, "notes_on_the_results": {"warnings": ["BaSnO₃'s bare levels, and so the dipole, are those of its partly filled plane, and may be far from a real surface's. So may the line-up, where the crystals hardly bond.", "The Fermi level has reached r²SCAN's own conduction band, whose carriers hold it back, so the barriers are less sure. The edges are read just behind the relaxed atoms.", "A negative barrier's size isn't reliable, since the edges were corrected after the charge had settled, and the k-mesh misses the band's extremum. It means that there is little or no barrier, and that the other is about the gap.", "The joined cell has rearranged, moving an atom of O in BaSnO₃ by 2.0 Å, and another search could end elsewhere.", "The crystals have begun to react or mix, and the values include that. These atoms have lost at least half of their shortest bonds to their own crystal, and are bonded to the other: 1 O of BaSnO₃ (from Sn to Si)."]}, "run_times": ["structure search with the learned potential PET-MAD and D3 (169 atoms): 756 s on 16 vCPUs (AMD EPYC).", "r²SCAN+rVV10 potentials and edges of a bulk crystal in our DFT code (5 atoms): 8 s on 16 vCPUs (AMD EPYC).", "HSE06 band edges of a bulk crystal in our DFT code (5 atoms): 6 s on 16 vCPUs (AMD EPYC).", "r²SCAN+rVV10 relaxation of a slab in our DFT code, 5 runs (64 to 169 atoms): 39 to 347 s each on 16 vCPUs (AMD EPYC, Intel Xeon).", "r²SCAN+rVV10 single point of a slab in our DFT code, 2 runs (169 atoms): 370 to 463 s each on 60 vCPUs (Intel Xeon).", "r²SCAN+rVV10 single point of a slab in our DFT code, 3 runs (64 to 105 atoms): 51 to 323 s each on 16 vCPUs (AMD EPYC, Intel Xeon)."]}